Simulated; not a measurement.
{"property": "local vibrational modes of a defect", "host": "α-quartz SiO₂", "formula": "SiO2", "defect": "N on a site of O paired with Zr on a site of Si", "symbol": "N_O–Zr_Si", "charge": "+2", "space_group_of_the_host": "P3_221", "series": ["Local modes of N on a site of O paired with another defect, in α-quartz SiO₂", "Local modes of N_O–Zr_Si in α-quartz SiO₂, by charge", "Local modes of N_O–Zr_Si(+2) across hosts"], "method": "Every value is calculated by DFT, and not measured, in the plane-wave PAW program VASP 6.6.1, and is in the meta-GGA r²SCAN unless it's under another method's name. The cell has 72 sites, on the lattice of r²SCAN in our DFT code, with one mean-value k-point, a cutoff of 500 eV and the PAW files N_GW_new, O_GW_new, Si and Zr_sv_GW. Its charge has a uniform background, and its forces no correction for that. Each run began with a rough one in PBEsol, from neutral atoms, whose mismatch in charge can set off a BRMIX warning there. The form and spin that it starts from were the lowest at this charge in HSE06, in a search of many sites, shapes and spins in our DFT code, on an earlier build, in which this charge is stable for some Fermi levels. That leaves out states whose carrier spreads into the host's bands. Such a search misses a lower form in about 4% of cases. r²SCAN relaxed that start, and moved the light atom (N#1) by ±0.02 Å along three axes. The other force constants began as the perfect supercell's in r²SCAN, with guessed springs for new bonds. Those that a local mode needs were then calculated, by further moves along it, until at least 95% of it lay along calculated moves. That analysis is by our own code. To compare methods, the screened hybrid HSE06 and the GGAs PBEsol and RPBE were each set to relax the defect in that cell, and to move it there along the highest of those modes, up to three (only the highest of a degenerate set), allowing for a small change in their shape. All keep that one lattice. Each method's own would change its values. There is no dispersion term, spin–orbit coupling, temperature or zero-point expansion of the lattice.", "lab_check": "For modes of heavier atoms, r²SCAN passed a check against 45 measured lines in semiconductors, with none in an oxide. It found no mode for one. Its harmonic values of the rest were 2.0% off on average and 9% at worst, and its changes between defects in one host were 8% off, with the right sign in 269 of the 270 that were over 3%. HSE06 was about 2% off, and PBEsol and RPBE 3 to 4% too low. Over both H and heavier atoms, 45 isotope shifts were 4.6% off. Most of the measured lines were read in abstracts, reviews and tables, and no mode in a gap of the host's bands was among them.", "known_error": "In 95 defects in oxides, nitrides and other crystals with wide gaps, a cell of about twice this size changed local modes by 0.5% on average and 2.6% at most, but for one that relaxed otherwise. A 2×2×2 k-mesh changed those of about 120 defects by 0.2% on average and 3% at most. Harder PAW files at 950 eV changed 115 defects' modes by 0.5% on average and 7% at most. Moving every atom changed three defects' by at most 0.2%. A mode near a band's edge can count as local in one cell and not in another, and one can be missed if it's weakly localised, above all in a gap, or if it lies mostly on a displaced neighbour. Under 1,000 cm⁻¹ HSE06's values, which come from its forces, are now and then rough. ", "definitions": "A local mode here lies outside the perfect crystal's phonon bands (over 1% above their top, or in a gap and 2.5% clear of them), and has at least 30% of its kinetic energy on the light atoms and their neighbours. The defect's other atoms may have modes of their own, which are given apart, and only where they were calculated and lie over 2% above the bands. The point group is that of the atoms within about 3 Å of the defect, to 0.05 Å. Modes that it makes degenerate are given as one, at their mean, since the cell's shape and its k-points can split them, and can lower the point group too. Wavenumbers are harmonic unless they're called anharmonic, and are for each element's commonest isotope. Whether a mode shows in infrared absorption or Raman scattering isn't calculated. A light atom's force constants and own wavenumbers are with every other atom held, along its three principal axes, and aren't lines of a spectrum. Its quartiles are those of the wavenumbers among which its kinetic energy along that axis is shared once all atoms move. Inside the host's bands these are rough, since they rest mostly on the perfect crystal's force constants, and are no sharp lines. A small v is a vacancy.", "structure_in_r²SCAN": {"shape": "One N lies 0.69 Å from a 2-fold site of O, with 1 O at 1.33 Å, 1 Si at 1.79 Å and 1 Zr at 2.17 Å. One Zr lies between the sites, with 6 O at 1.88 to 2.89 Å and 1 N at 2.17 Å. A 4-fold site of Si is empty, 1.54 Å from the N and 1.77 Å from the Zr. Those two atoms are 2.17 Å apart.", "point_group": "C1", "atoms_Å": {"N#1": "0.000 0.000 0.000", "O#2": "-0.155 -0.966 0.899", "Si#3": "-0.859 0.820 -1.339", "Zr#4": "2.017 -0.091 -0.797", "O#5": "1.492 -1.880 -1.336", "O#6": "0.576 1.366 -2.075"}, "largest_force_left_eV/Å": 0.009}, "electrons_in_r²SCAN": {"net_spin_μB": 1, "moments_in_the_atoms'_spheres_μB": {"N#1": 0.45, "O#2": 0.24}, "least_gap_within_one_spin_at_the_k_point_eV": 1.97, "energies_of_other_net_spins_above_it_unrelaxed_eV": {"3 μB": 4.92}}, "top_of_the_host's_phonon_bands_in_r²SCAN": "1226 cm⁻¹, from the force constants of a perfect cell of 144 sites. Those lack the long-range field of the longest longitudinal optical waves, which may lie higher, or in a gap. Without that field a gap among the optical bands can also close, and a mode in it then isn't listed.", "local_modes": [{"r²SCAN_wavenumber_cm⁻¹": 1292, "degeneracy": 1, "lies": "5% above the host's phonon bands, but so near them that the longest longitudinal optical waves, which the cell lacks, may reach it", "motion": "It mainly stretches O#2–N#1.", "shares_of_its_kinetic_energy": {"N#1": 0.57, "O#2": 0.38}, "moves_for_a_longest_of_1": {"N#1": "0.11 0.67 -0.73", "O#2": "-0.19 -0.50 0.54", "Si#3": "0.07 -0.06 0.08"}, "changes_of_bonds_with_those_moves": {"N#1–O#2": 1.75, "N#1–Si#3": -0.92, "N#1–Zr#4": -0.35}, "direction_of_N#1's_move": "43° from the c axis", "isotopes_in_r²SCAN": [{"change": "¹⁵N in place of ¹⁴N at N#1", "wavenumber_cm⁻¹": 1268, "shift_cm⁻¹": -24.5}, {"change": "¹⁸O in place of ¹⁶O at O#2", "wavenumber_cm⁻¹": 1265, "shift_cm⁻¹": -27.0}], "by_method_cm⁻¹": {"r²SCAN": 1292, "HSE06": 1386, "PBEsol": 1296, "RPBE": 1231}, "methods'_range_as_%_of_their_mean": 11.9}], "light_atoms_in_r²SCAN": [{"atom": "N#1", "neighbours_Å": {"O#2": 1.328, "Si#3": 1.79, "Zr#4": 2.171}, "principal_axes": [{"axis": "-0.13 -0.65 0.75", "force_constant_eV/Å²": 55.6, "own_wavenumber_cm⁻¹": 1039, "quartiles_cm⁻¹": [480, 1290, 1290]}, {"axis": "-0.99 0.17 -0.02", "force_constant_eV/Å²": 19.8, "own_wavenumber_cm⁻¹": 619, "quartiles_cm⁻¹": [610, 640, 680]}, {"axis": "0.12 0.74 0.66", "force_constant_eV/Å²": 6.17, "own_wavenumber_cm⁻¹": 346, "quartiles_cm⁻¹": [260, 330, 390]}]}], "bonds_by_method_Å": {"N#1–O#2": {"r²SCAN": 1.328, "HSE06": 1.311, "PBEsol": 1.322, "RPBE": 1.341}}, "host_crystal": {"primitive_cell_Å": ["4.9192 0.0000 0.0000", "-2.4596 4.2602 0.0000", "0.0000 0.0000 5.4160"], "supercell_matrices": {"72 sites": [[-1, -2, -1], [1, 2, -1], [2, 0, -1]]}}, "run_times": ["r²SCAN relaxation, force constants and local modes, in VASP, in the small cell (72 atoms): 3,881 s on 16 vCPUs (AMD EPYC).", "HSE06 relaxation and displacements, in VASP, in the small cell (72 atoms): 5,671 s on 32 vCPUs (Intel Xeon).", "PBEsol relaxation and displacements, in VASP, in the small cell (72 atoms): 762 s on 16 vCPUs (AMD EPYC).", "RPBE relaxation and displacements, in VASP, in the small cell (72 atoms): 1,191 s on 16 vCPUs (AMD EPYC).", "r²SCAN single point at another spin, in VASP, in the small cell (72 atoms): 161 s on 16 vCPUs (AMD EPYC)."]}